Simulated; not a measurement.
{"formula": "CaLa2Se4", "space_group": "P2/m", "property": "lattice thermal conductivity", "of": {"temperature_K": 600}, "method": {"name": "the phonons' Boltzmann equation with three-phonon, four-phonon and isotope scattering, and wave-like tunnelling between branches, on forces from r²SCAN+rVV10", "program": "The DFT code, phono3py 4.13 and FourPhonon 1.3, with our own scripts for the force constants", "known_error": "In our test of r²SCAN near 300 K on 44 crystals that are bonded in three dimensions, it lay typically 13% above single crystals' measured values and 50% above polycrystals', and one in ten was off by a factor of 2."}, "notes": ["The crystal is taken as perfectly ordered, and any mixing of its elements on one kind of site, as in a solid solution, would usually lower the conductivity, and greatly if their masses differ widely.", "The conductivity is a mean over directions, for the perfect lattice as it is at 0 K, whether or not that survives to this temperature.", "The force constants were fitted to the forces in 206 randomly displaced supercells, with Born charges found by perturbation theory with r²SCAN.", "The strongest bonds set the cubic forces' share, which says little of a loosely held atom.", "The carriers' medians are weighted by the heat that each mode carries, and that of the free path needn't be the product of the other two. These medians follow whichever modes still carry the heat, so more scattering can raise them.", "The carriers' speed along a direction is only its part that way, and the figures that name no direction are of the mean.", "Branches are counted from the lowest at each wavevector.", "The phonons' mesh has 1,683 wavevectors, and a listed mode's share of the heat is that of all its equivalent wavevectors together. The modes nearest Γ also stand for the longer waves that the mesh misses, so their shares, and those of the lowest frequencies, depend on the mesh.", "Tunnelling between branches is in the conductivity, and is left out of the shares of the heat and of the medians.", "An element's sites are numbered in the order in which the structure lists them.", "Wavevectors q are in the reciprocal axes of the conventional cell.", "The remaining notes are on the crystal's structure and ground state.", "The gap in r²SCAN+rVV10 is typically 20 to 30% too narrow, by our tests."], "caution": "The crystal's structure or ground state is in some doubt; see the notes after the results.", "values": {"conductivity_W_per_m_K": 1.5, "conductivity_by_axis_W_per_m_K": {"a": 1.5, "b": 1.9, "c": 1.1}, "principal_conductivities_W_per_m_K": [0.93, 1.6, 1.9], "isotopically_pure_conductivity_W_per_m_K": 1.5, "conductivity_in_100_nm_grains_W_per_m_K": 1.2, "conductivity_by_axis_within_one_100_nm_grain_W_per_m_K": {"a": 1.2, "b": 1.6, "c": 0.92}, "frequency_below_which_heat_is_carried_in_100_nm_grains_cm-1": {"50%": 52, "90%": 119}, "percent_of_heat_by_the_lowest_three_branches_in_100_nm_grains": 61, "lattice_thermal_diffusivity_mm2_per_s": 1.1, "isochoric_heat_capacity_MJ_per_m3_K": 1.31, "heat_carriers": {"median_free_path_nm": 11, "median_speed_km_per_s": 1.8, "median_lifetime_ps": 6.1, "percent_of_heat_capacity_that_carries_half_the_heat": 2.6}, "heat_carriers_along_the_best_direction": {"median_speed_km_per_s": 1.4, "median_lifetime_ps": 5.8, "percent_of_heat_capacity_that_carries_half_the_heat": 2.2}, "heat_carriers_along_the_worst_direction": {"median_speed_km_per_s": 1.2, "median_lifetime_ps": 6.8, "percent_of_heat_capacity_that_carries_half_the_heat": 0.89}, "frequency_below_which_heat_is_carried_cm-1": {"50%": 45, "90%": 105}, "percent_of_heat_by_frequency_cm-1": {"0 to 20": 17, "20 to 40": 26, "40 to 60": 23, "60 to 80": 15, "80 to 100": 8, "100 to 120": 3, "120 to 140": 3, "140 to 160": 2, "over 160": 3}, "percent_of_heat_by_branch": {"1": 22, "2": 21, "3": 24, "4": 13, "5": 8, "6": 2, "7 to 21": 10}, "modes_that_carry_the_most_heat": [{"branch": 2, "at": "q = (1/9, 0, −1/11)", "equivalent_wavevectors": 2, "frequency_cm-1": 12, "speed_km_per_s": 2.1, "lifetime_ps": 140, "percent_of_heat": 2.2}, {"branch": 3, "at": "q = (1/9, 0, 0)", "equivalent_wavevectors": 2, "frequency_cm-1": 21, "speed_km_per_s": 4.0, "lifetime_ps": 39, "percent_of_heat": 2.0}, {"branch": 3, "at": "q = (0, 0, 1/11)", "equivalent_wavevectors": 2, "frequency_cm-1": 15, "speed_km_per_s": 3.4, "lifetime_ps": 49, "percent_of_heat": 1.6}, {"branch": 3, "at": "q = (0, 1/17, 0)", "equivalent_wavevectors": 2, "frequency_cm-1": 19, "speed_km_per_s": 4.1, "lifetime_ps": 29, "percent_of_heat": 1.5}, {"branch": 1, "at": "q = (0, 1/17, 1/11)", "equivalent_wavevectors": 4, "frequency_cm-1": 13, "speed_km_per_s": 2.0, "lifetime_ps": 72, "percent_of_heat": 1.5}, {"branch": 1, "at": "q = (1/9, 0, −1/11)", "equivalent_wavevectors": 2, "frequency_cm-1": 11, "speed_km_per_s": 2.0, "lifetime_ps": 96, "percent_of_heat": 1.2}, {"branch": 1, "at": "q = (1/9, 1/17, 0)", "equivalent_wavevectors": 4, "frequency_cm-1": 14, "speed_km_per_s": 2.0, "lifetime_ps": 52, "percent_of_heat": 1.1}, {"branch": 3, "at": "q = (1/9, 1/17, −1/11)", "equivalent_wavevectors": 4, "frequency_cm-1": 30, "speed_km_per_s": 4.0, "lifetime_ps": 11, "percent_of_heat": 1.0}], "heat_capacity_weighted_anharmonic_linewidth_percent_of_frequency": 3.5, "cubic_forces_at_classical_thermal_displacements_percent_of_harmonic": 27, "four_phonon_percent_of_heat_carrying_phonons_scattering": 11, "tunnelling_percent_of_conductivity": 10}, "structure": {"cell": {"a": 7.447, "b": 4.351, "c": 7.155, "beta": 108.93}, "sites": [["Ca", "1a", 0, 0, 0], ["La", "1f", 0, 0.5, 0.5], ["La", "1g", 0.5, 0, 0.5], ["Se", "2m", 0.24, 0, 0.7409], ["Se", "2n", 0.2513, 0.5, 0.2452]], "relaxed_in": "r²SCAN+rVV10", "starting_structure": "a guess, made by putting other elements into a structure that a learned potential had relaxed, and scaling its cell"}, "ground_state": {"method": "r²SCAN+rVV10", "program": "dft", "energy_above_hull_meV_per_atom": 125, "magnetic_order": "none"}, "notes_on_the_results": {"notes": ["The direction of the lowest principal value lies 16° from the normal to a and b.", "The conductivity would be 14% higher without four-phonon scattering, and unchanged in the relaxation-time approximation.", "Our own correction for the longest sound waves, which phono3py's mesh samples poorly, gives 7% of the conductivity.", "The grains' walls are taken to scatter every phonon. The conductivity in grains includes 0.14 W/(m K) of tunnelling, which was calculated again with the walls' scattering added to the modes' widths. The values by axis within one grain include tunnelling.", "Tunnelling isn't calculated again for the mean values without four-phonon scattering and with one isotope of each element, but is held at 0.14 W/(m K).", "By the fitted force constants, the lowest optical mode at Γ is 50 cm⁻¹, with 58% of its kinetic energy on La (29% on La1 and 29% on La2) and 36% on Se (18% on Se1 and 18% on Se2); and the lowest mode of the waves that double the cell, at q = (1/2, 0, 1/2), is 17 cm⁻¹, with 45% of its kinetic energy on La (45% on La2), 42% on Se (31% on Se2 and 11% on Se1) and 13% on Ca. Under 40 cm⁻¹ the fit can be off by tens of cm⁻¹, and can hide a weak instability. A mode can be low because its atoms are heavy, so these shares needn't show which atom is held most loosely.", "A separate calculation of its harmonic spectrum, by frozen waves, found no imaginary mode at its own wavevectors.", "The remaining notes are on the crystal's structure and ground state.", "Another structure of this formula, one built by analogy with a form of SrLa₂Se₄, in space group I-42d, lies 119 meV per atom below the crystal."]}, "run_times": {"this_property": ["Drawing of randomly displaced supercells: 1 s on 4 vCPUs (AMD EPYC).", "r²SCAN+rVV10 single point, 148 runs: from 7 s (28 atoms, 2×2×2 k-mesh) to 38 s (35 atoms, 12 k-points) on 16 vCPUs, summing to 42 min.", "r²SCAN+rVV10 single point, 62 runs: from 18 s (21 atoms, 8 k-points) to 45 s (35 atoms, 4 k-points) on 4 vCPUs, summing to 30 min.", "r²SCAN DFPT permittivity and Born charges with their ground state (7 atoms, 72 k-points, further k-points of its own for the field's response): 23 s on 16 vCPUs (Intel Xeon).", "phono3py and FourPhonon, phonon Boltzmann transport with three-phonon scattering and randomly sampled four-phonon processes, after a fit of force constants to given forces (7 atoms, 1,683 three-phonon q-points): 6.8 min on 16 vCPUs (AMD EPYC).", "Together these used 15 vCPU-hours."]}}